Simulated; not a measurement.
{"material": "F-43m AlSb(110) on Pnma LaRhO₃(100)", "family": "junctions of semiconductors and insulators", "design": {"substrate": "LaRhO3", "film": "AlSb", "fit": 1}, "method": "One abrupt interface between two stoichiometric slabs in vacuum, at 0 K, with the film strained to the substrate. Indices are on the axes of each space group's standard setting. Each crystal was relaxed beforehand in r²SCAN+rVV10 in VASP. The learned potential PET-MAD ranked its faces and endings, and with D3 chose the arrangement, and but for magnetic metals and some other magnets set the film's thinning and inner displacements and each slab's far face, which DFT holds as they are. r²SCAN+rVV10 in our DFT code (PAW, 480 eV, dipole correction) relaxed up to 6 Å on each side of the interface, and the same atoms of each slab alone, for up to three pairs of endings. The values are those of the pair with the highest work of separation less the cost of its two cuts, which is the potential's less what the bare slabs gain in DFT. Band edges are those of the unstrained bulk crystals in HSE06, plus any spin–orbit shift from r²SCAN in VASP, lined up by the atoms' potentials in each slab's middle, and followed to the interface along any field there.", "check_against_measurements": {"summary": "The valence offsets were compared with published measurements on 103 pairs, whatever face was measured, and the conduction offsets on 40, many of them derived from measured gaps. They were 0.91 and 0.93 eV off (root mean square). Half of the valence offsets were within 0.38 eV, but 19 missed by over 1 eV, and the worst by 3.9 eV. Sorted afterwards, those with a face that is said to be made neutral by a partly filled plane, or with a warning of a field, did no better than predicting no change, and those with a gap of over 6 eV were about 1.2 eV off. The work and the dipole are unchecked. About a fifth of the library was added after this comparison: most of its magnets, ordered alloys and semimetals, every crystal of over 24 atoms, and those with Pr, Nd or a noble gas.", "properties": {"valence offset": {"bar": "missed, with a mean error in a change of 0.92 eV, against a bar of 0.35 and 1.76 for predicting no change", "least_change_taken_as_resolved": "0.95 eV"}, "conduction offset": {"bar": "missed, with a mean error in a change of 0.70 eV, against a bar of 0.35 and 1.42 for predicting no change", "least_change_taken_as_resolved": "0.95 eV"}}}, "known_limit": "Our DFT code often warns that a k-mesh, which is shifted off Γ, lacks the crystal's symmetry. For 107 bulk crystals with that warning, the HSE06 gaps were within 0.1 eV of VASP's. Its effect on the slabs is untested.", "warnings": ["Nothing tests how far the two crystals would react in time, or whether this interface could be grown. Other faces, endings or oxygen contents can give very different values."], "caution": "Some of these results are doubtful; see the notes after them.", "substrate": {"formula": "LaRhO3", "space_group": "Pnma", "lattice_lengths_A": [5.721, 7.881, 5.514], "face": "(100)", "cells_in_the_ending": 1, "outer_planes_before_relaxing": "O₂, LaO at 0.9 Å, Rh₂O at 1.2 Å, La at 1.5 Å", "on_the_relaxed_bare_face": "each element's outermost atom lies at a depth of 0.0 Å for O, 0.6 Å for La and 1.0 Å for Rh", "hse06_gap_eV": 2.15, "r2scan_rvv10_gap_without_spin_orbit_coupling_eV": 0.87, "spin_orbit_coupling_included": true, "bare_ionisation_energy_eV": 5.56, "bare_electron_affinity_eV": 3.42}, "film": {"formula": "AlSb", "space_group": "F-43m", "lattice_lengths_A": [6.165, 6.165, 6.165], "face": "(110)", "cells_in_the_ending": 1, "outer_planes_before_relaxing": "AlSb, AlSb at 2.2 Å", "on_the_relaxed_bare_face": "each element's outermost atom lies at a depth of 0.0 Å for Sb and 0.8 Å for Al", "note": "The lattice lengths are the unstrained crystal's, and the bare levels the strained film's.", "hse06_gap_eV": 1.55, "r2scan_rvv10_gap_without_spin_orbit_coupling_eV": 1.45, "spin_orbit_coupling_included": true, "bare_ionisation_energy_eV": 5.24, "bare_electron_affinity_eV": 3.68}, "fit": "3 cells of AlSb(110) on 2 of LaRhO₃(100), with [1-1-2] along [010], in 86.9 Å² and 226 atoms; the film is strained by +4.4% and +3.3% in the plane and −2.1% along its normal", "values": {"valence_offset_eV": 0.57, "conduction_offset_eV": -0.03, "work_of_separation_J_per_m2": 2.08, "shortest_distance_across_A": 1.75, "interface_dipole_eV": 0.24, "alignment": "between types I and II, as the two conduction edges are nearly level"}, "standard_errors": {}, "definitions": {"valence_offset_eV": "The film's valence edge less the substrate's.", "conduction_offset_eV": "The film's conduction edge less the substrate's.", "work_of_separation_J_per_m2": "The energy to part the interface into two relaxed slabs, with the film still strained.", "shortest_distance_across_A": "The shortest distance between an atom of the substrate and one of the film.", "interface_dipole_eV": "How far joining raises the film's levels against the substrate's, from where a common vacuum level puts them."}, "search": ["the learned potential PET-MAD, with D3's dispersion, relaxed 48 placings of 2 pairs of endings, and has a work of separation of 2.16 J/m² for this one", "LaRhO₃ ends, before relaxing and in one cell of its face, in O₂, LaO at 0.9 Å, Rh₂O at 1.2 Å, La at 1.5 Å", "AlSb ends, before relaxing and in one cell of its face, in AlSb, AlSb at 2.2 Å"], "other_endings": ["in the same DFT with LaRhO₃ ending in O, O at 0.6 Å, LaO at 1.5 Å, Rh₂O at 1.8 Å (the cut goes through a plane of O₂, and leaves it partly filled, with O), which ranks 0.13 J/m² behind: valence offset +0.74 eV, conduction offset +0.15 eV, dipole −0.27 eV and work of separation 2.07 J/m², with a bare ionisation energy of 6.25 eV for LaRhO₃ and Al–O nearest across (its joined cell's furthest atom, of O, moved 2.90 Å; less sure, for next to no gap in the joined cell, a rearranged joined cell and a rearranged bare slab)"], "bonding": "shortest distance across 1.75 Å (Al–O, the film's atom first); contacts within 1.17 times their covalent radii and 0.7 Å of both atoms' shortest: Al–O 4.6 per nm² at 1.75–1.80 Å, Sb–O 1.2 per nm² at 2.04 Å, Al–Rh 1.2 per nm² at 2.43 Å, Sb–Rh 3.5 per nm² at 2.64–2.85 Å, Sb–La 1.2 per nm² at 3.91 Å", "structure": {"cell_A": [[0.0, 7.881, 0.0], [-11.027, 0.0, 0.0], [0.0, 0.0, 60.48]], "symbols": "O O La O Rh Rh O La O O O O La O Rh Rh O La O O O O La O Rh Rh O La O O O O La O Rh Rh O La O O O O La O Rh Rh O La O O O O La O Rh Rh O La O O O O La O Rh Rh O La O O O O La O Rh Rh O La O O O O La O Rh Rh O La O O O O La O Rh Rh O La O O O O La O Rh Rh O La O O O O La O Rh Rh O La O O O O La O Rh Rh O La O O O O La O Rh Rh O La O O O O La O Rh Rh O La O O O O La O Rh Rh O La O O Al Sb Al Sb Al Sb Al Sb Al Sb Al Sb Al Sb Al Sb Al Sb Al Sb Al Sb Al Sb Al Sb Al Sb Al Sb Al Sb Al Sb Al Sb Al Sb Al Sb Al Sb Al Sb Al Sb Al Sb Al Sb Al Sb Al Sb Al Sb Al Sb Al Sb Al Sb Al Sb Al Sb", "substrate_atoms": 160, "positions_from_the_learned_potential_A": [[-0.94, 3.78, 7.85], [-0.94, 0.15, 7.85], [-5.56, 5.91, 8.49], [-3.14, 1.97, 8.66], [-2.6, 0.08, 8.9], [-2.6, 3.85, 8.9], [-2.29, 5.91, 8.94], [-0.03, 1.97, 9.0], [-4.42, 4.31, 9.93], [-4.41, 7.5, 9.94], [-1.74, 3.63, 10.67], [-1.74, 0.32, 10.67], [-2.9, 5.91, 11.33], [-4.99, 1.97, 11.42], [-5.51, 0.0, 11.64], [-5.51, 3.94, 11.64], [-0.54, 5.91, 11.8], [-2.72, 1.97, 12.06], [-3.85, 4.32, 12.83], [-3.86, 7.5, 12.84], [-1.08, 3.55, 13.4], [-1.08, 0.39, 13.4], [-5.43, 5.91, 14.19], [-3.29, 1.97, 14.41], [-2.76, 0.0, 14.54], [-2.76, 3.94, 14.54], [-2.22, 5.91, 14.67], [-0.08, 1.97, 14.89], [-4.44, 4.33, 15.69], [-4.44, 7.49, 15.69], [-1.68, 3.55, 16.26], [-1.68, 0.39, 16.26], [-2.84, 5.91, 17.05], [-4.98, 1.97, 17.27], [-5.51, 0.0, 17.4], [-5.51, 3.94, 17.4], [-0.54, 5.91, 17.53], [-2.67, 1.97, 17.75], [-3.83, 4.33, 18.55], [-3.83, 7.49, 18.55], [-1.08, 3.55, 19.12], [-1.08, 0.39, 19.12], [-5.43, 5.91, 19.92], [-3.29, 1.97, 20.13], [-2.76, 0.0, 20.26], [-2.76, 3.94, 20.26], [-2.22, 5.91, 20.39], [-0.08, 1.97, 20.61], [-4.44, 4.33, 21.41], [-4.44, 7.49, 21.41], [-1.68, 3.55, 21.98], [-1.68, 0.39, 21.98], [-2.84, 5.91, 22.78], [-4.98, 1.97, 22.99], [-5.51, 0.0, 23.12], [-5.51, 3.94, 23.12], [-0.54, 5.91, 23.25], [-2.67, 1.97, 23.47], [-3.83, 4.33, 24.27], [-3.83, 7.49, 24.27], [-1.11, 3.55, 24.86], [-1.09, 0.37, 24.86], [-5.5, 5.91, 25.61], [-3.31, 1.95, 25.82], [-2.81, 7.84, 26.01], [-2.83, 3.94, 26.01], [-2.22, 5.89, 26.01], [-0.34, 1.96, 26.4], [-4.5, 4.39, 27.12], [-4.48, 7.39, 27.11], [-1.93, 3.52, 27.87], [-1.86, 0.31, 27.88], [-2.84, 5.86, 28.37], [-4.78, 1.96, 28.57], [-5.54, 0.1, 28.98], [-5.55, 3.81, 28.97], [-0.36, 5.89, 28.39], [-2.65, 1.89, 29.45], [-3.96, 4.42, 30.17], [-4.0, 7.32, 30.18], [-6.45, 3.78, 7.85], [-6.45, 0.15, 7.85], [-0.05, 5.91, 8.49], [-8.66, 1.97, 8.66], [-8.11, 0.08, 8.9], [-8.11, 3.85, 8.9], [-7.8, 5.91, 8.94], [-5.54, 1.97, 9.0], [-9.93, 4.31, 9.93], [-9.93, 7.5, 9.94], [-7.26, 3.63, 10.67], [-7.25, 0.32, 10.67], [-8.41, 5.91, 11.33], [-10.5, 1.97, 11.42], [-11.03, 0.0, 11.64], [-11.03, 3.94, 11.64], [-6.05, 5.91, 11.8], [-8.23, 1.97, 12.06], [-9.37, 4.32, 12.83], [-9.37, 7.5, 12.84], [-6.59, 3.55, 13.4], [-6.59, 0.39, 13.4], [-10.94, 5.91, 14.19], [-8.81, 1.97, 14.41], [-8.27, 0.0, 14.54], [-8.27, 3.94, 14.54], [-7.73, 5.91, 14.67], [-5.6, 1.97, 14.89], [-9.95, 4.33, 15.69], [-9.95, 7.49, 15.69], [-7.19, 3.55, 16.26], [-7.19, 0.39, 16.26], [-8.35, 5.91, 17.05], [-10.49, 1.97, 17.27], [0.0, 0.0, 17.4], [0.0, 3.94, 17.4], [-6.05, 5.91, 17.53], [-8.19, 1.97, 17.75], [-9.35, 4.33, 18.55], [-9.35, 7.49, 18.55], [-6.59, 3.55, 19.12], [-6.59, 0.39, 19.12], [-10.94, 5.91, 19.92], [-8.81, 1.97, 20.13], [-8.27, 0.0, 20.26], [-8.27, 3.94, 20.26], [-7.73, 5.91, 20.39], [-5.6, 1.97, 20.61], [-9.95, 4.33, 21.41], [-9.95, 7.49, 21.41], [-7.19, 3.55, 21.98], [-7.19, 0.39, 21.98], [-8.35, 5.91, 22.78], [-10.49, 1.97, 22.99], [0.0, 0.0, 23.12], [0.0, 3.94, 23.12], [-6.05, 5.91, 23.25], [-8.19, 1.97, 23.47], [-9.35, 4.33, 24.27], [-9.35, 7.49, 24.27], [-6.57, 3.55, 24.82], [-6.6, 0.38, 24.83], [-10.92, 5.91, 25.71], [-8.9, 1.99, 25.9], [-8.3, 0.04, 25.97], [-8.27, 3.95, 25.95], [-7.82, 5.94, 26.26], [-5.61, 1.97, 26.32], [-9.91, 4.13, 27.09], [-9.96, 7.75, 27.15], [-7.19, 3.59, 27.72], [-7.23, 0.46, 27.73], [-8.46, 6.01, 28.55], [-0.06, 1.95, 29.0], [-0.16, 7.77, 29.06], [-0.27, 4.0, 28.99], [-6.17, 5.9, 29.46], [-8.73, 2.09, 28.49], [-9.4, 4.22, 29.85], [-9.31, 0.02, 30.02], [-4.61, 7.04, 51.88], [-5.73, 1.48, 52.63], [-4.88, 2.7, 50.4], [-2.15, 2.65, 50.33], [-4.86, 6.67, 48.21], [-5.79, 1.38, 48.21], [-4.87, 2.72, 46.08], [-2.13, 2.68, 46.08], [-4.87, 6.66, 43.94], [-5.81, 1.37, 43.95], [-4.87, 2.72, 41.81], [-2.13, 2.68, 41.81], [-4.87, 6.66, 39.68], [-5.81, 1.37, 39.68], [-4.87, 2.72, 37.55], [-2.13, 2.68, 37.55], [-4.86, 6.66, 35.4], [-5.75, 1.37, 35.37], [-5.0, 2.74, 33.16], [-2.25, 2.79, 33.16], [-4.88, 5.85, 30.72], [-6.3, 1.87, 30.87], [-8.29, 1.78, 51.88], [-9.41, 4.11, 52.63], [-8.56, 5.33, 50.4], [-5.83, 5.28, 50.33], [-8.54, 1.42, 48.21], [-9.47, 4.01, 48.21], [-8.54, 5.35, 46.08], [-5.81, 5.31, 46.08], [-8.54, 1.41, 43.94], [-9.48, 4.0, 43.95], [-8.54, 5.35, 41.81], [-5.81, 5.31, 41.81], [-8.54, 1.41, 39.68], [-9.48, 4.0, 39.68], [-8.54, 5.35, 37.55], [-5.81, 5.31, 37.55], [-8.44, 1.43, 35.55], [-9.52, 3.91, 35.47], [-8.39, 5.29, 33.47], [-5.73, 5.35, 33.23], [-8.8, 0.91, 31.44], [-9.58, 3.63, 31.78], [-0.94, 4.41, 51.88], [-2.05, 6.73, 52.63], [-1.21, 0.07, 50.4], [-9.5, 0.02, 50.33], [-1.19, 4.05, 48.21], [-2.12, 6.64, 48.21], [-1.19, 0.1, 46.08], [-9.48, 0.06, 46.08], [-1.19, 4.04, 43.94], [-2.13, 6.62, 43.95], [-1.19, 0.1, 41.81], [-9.48, 0.06, 41.81], [-1.19, 4.04, 39.68], [-2.13, 6.62, 39.68], [-1.19, 0.1, 37.55], [-9.48, 0.06, 37.55], [-1.25, 4.04, 35.38], [-2.15, 6.64, 35.41], [-1.12, 0.3, 33.48], [-9.48, 7.75, 33.68], [-1.05, 4.37, 31.26], [-1.42, 6.98, 31.2]], "relaxed_positions_A": [[-0.94, 3.78, 7.85], [-0.94, 0.15, 7.85], [-5.56, 5.91, 8.49], [-3.14, 1.97, 8.66], [-2.6, 0.08, 8.9], [-2.6, 3.85, 8.9], [-2.29, 5.91, 8.94], [-0.03, 1.97, 9.0], [-4.42, 4.31, 9.93], [-4.41, 7.5, 9.94], [-1.74, 3.63, 10.67], [-1.74, 0.32, 10.67], [-2.9, 5.91, 11.33], [-4.99, 1.97, 11.42], [-5.51, 0.0, 11.64], [-5.51, 3.94, 11.64], [-0.54, 5.91, 11.8], [-2.72, 1.97, 12.06], [-3.85, 4.32, 12.83], [-3.86, 7.5, 12.84], [-1.08, 3.55, 13.4], [-1.08, 0.39, 13.4], [-5.43, 5.91, 14.19], [-3.29, 1.97, 14.41], [-2.76, 0.0, 14.54], [-2.76, 3.94, 14.54], [-2.22, 5.91, 14.67], [-0.08, 1.97, 14.89], [-4.44, 4.33, 15.69], [-4.44, 7.49, 15.69], [-1.68, 3.55, 16.26], [-1.68, 0.39, 16.26], [-2.84, 5.91, 17.05], [-4.98, 1.97, 17.27], [-5.51, 0.0, 17.4], [-5.51, 3.94, 17.4], [-0.54, 5.91, 17.53], [-2.67, 1.97, 17.75], [-3.83, 4.33, 18.55], [-3.83, 7.49, 18.55], [-1.08, 3.55, 19.12], [-1.08, 0.39, 19.12], [-5.43, 5.91, 19.92], [-3.29, 1.97, 20.13], [-2.76, 0.0, 20.26], [-2.76, 3.94, 20.26], [-2.22, 5.91, 20.39], [-0.08, 1.97, 20.61], [-4.44, 4.33, 21.41], [-4.44, 7.49, 21.41], [-1.68, 3.55, 21.98], [-1.68, 0.39, 21.98], [-2.84, 5.91, 22.78], [-4.98, 1.97, 22.99], [-5.51, 0.0, 23.12], [-5.51, 3.94, 23.12], [-0.54, 5.91, 23.25], [-2.67, 1.97, 23.47], [-3.83, 4.33, 24.27], [-3.83, 7.49, 24.27], [-1.11, 3.57, 24.86], [-1.09, 0.36, 24.85], [-5.52, 5.91, 25.64], [-3.26, 1.95, 25.83], [-2.81, 7.83, 26.0], [-2.83, 3.96, 26.01], [-2.22, 5.89, 26.03], [-0.33, 1.96, 26.39], [-4.48, 4.42, 27.16], [-4.47, 7.41, 27.11], [-1.91, 3.54, 27.85], [-1.84, 0.3, 27.86], [-2.8, 5.89, 28.4], [-4.77, 1.98, 28.57], [-5.59, 0.14, 28.98], [-5.54, 3.82, 28.95], [-0.29, 5.91, 28.45], [-2.62, 1.9, 29.43], [-3.97, 4.46, 30.16], [-4.05, 7.41, 30.13], [-6.45, 3.78, 7.85], [-6.45, 0.15, 7.85], [-0.05, 5.91, 8.49], [-8.66, 1.97, 8.66], [-8.11, 0.08, 8.9], [-8.11, 3.85, 8.9], [-7.8, 5.91, 8.94], [-5.54, 1.97, 9.0], [-9.93, 4.31, 9.93], [-9.93, 7.5, 9.94], [-7.26, 3.63, 10.67], [-7.25, 0.32, 10.67], [-8.41, 5.91, 11.33], [-10.5, 1.97, 11.42], [-11.03, 0.0, 11.64], [-11.03, 3.94, 11.64], [-6.05, 5.91, 11.8], [-8.23, 1.97, 12.06], [-9.37, 4.32, 12.83], [-9.37, 7.5, 12.84], [-6.59, 3.55, 13.4], [-6.59, 0.39, 13.4], [-10.94, 5.91, 14.19], [-8.81, 1.97, 14.41], [-8.27, 0.0, 14.54], [-8.27, 3.94, 14.54], [-7.73, 5.91, 14.67], [-5.6, 1.97, 14.89], [-9.95, 4.33, 15.69], [-9.95, 7.49, 15.69], [-7.19, 3.55, 16.26], [-7.19, 0.39, 16.26], [-8.35, 5.91, 17.05], [-10.49, 1.97, 17.27], [0.0, 0.0, 17.4], [0.0, 3.94, 17.4], [-6.05, 5.91, 17.53], [-8.19, 1.97, 17.75], [-9.35, 4.33, 18.55], [-9.35, 7.49, 18.55], [-6.59, 3.55, 19.12], [-6.59, 0.39, 19.12], [-10.94, 5.91, 19.92], [-8.81, 1.97, 20.13], [-8.27, 0.0, 20.26], [-8.27, 3.94, 20.26], [-7.73, 5.91, 20.39], [-5.6, 1.97, 20.61], [-9.95, 4.33, 21.41], [-9.95, 7.49, 21.41], [-7.19, 3.55, 21.98], [-7.19, 0.39, 21.98], [-8.35, 5.91, 22.78], [-10.49, 1.97, 22.99], [0.0, 0.0, 23.12], [0.0, 3.94, 23.12], [-6.05, 5.91, 23.25], [-8.19, 1.97, 23.47], [-9.35, 4.33, 24.27], [-9.35, 7.49, 24.27], [-6.57, 3.54, 24.81], [-6.59, 0.38, 24.82], [-10.9, 5.91, 25.72], [-8.9, 2.0, 25.88], [-8.3, 0.05, 25.96], [-8.27, 3.94, 25.94], [-7.84, 5.94, 26.26], [-5.56, 1.95, 26.3], [-9.88, 4.12, 27.12], [-9.92, 7.76, 27.16], [-7.15, 3.54, 27.66], [-7.23, 0.47, 27.68], [-8.51, 6.04, 28.58], [-0.07, 1.96, 28.95], [-0.14, 7.8, 29.09], [-0.24, 4.0, 29.03], [-6.21, 5.92, 29.5], [-8.7, 2.09, 28.49], [-9.37, 4.18, 29.88], [-9.3, 0.04, 30.06], [-4.5, 7.05, 51.93], [-5.62, 1.49, 52.68], [-4.78, 2.71, 50.45], [-2.05, 2.66, 50.38], [-4.75, 6.68, 48.26], [-5.69, 1.39, 48.26], [-4.76, 2.73, 46.13], [-2.02, 2.69, 46.13], [-4.76, 6.67, 44.0], [-5.7, 1.38, 44.0], [-4.76, 2.73, 41.86], [-2.02, 2.69, 41.86], [-4.76, 6.67, 39.73], [-5.7, 1.38, 39.73], [-4.76, 2.73, 37.6], [-2.02, 2.69, 37.6], [-4.77, 6.67, 35.43], [-5.64, 1.4, 35.42], [-4.89, 2.72, 33.16], [-2.14, 2.77, 33.21], [-4.87, 5.92, 30.7], [-6.3, 1.88, 30.9], [-8.18, 1.79, 51.93], [-9.3, 4.11, 52.68], [-8.45, 5.34, 50.45], [-5.72, 5.28, 50.38], [-8.43, 1.43, 48.26], [-9.36, 4.02, 48.26], [-8.43, 5.36, 46.13], [-5.7, 5.32, 46.13], [-8.43, 1.42, 44.0], [-9.37, 4.0, 44.0], [-8.43, 5.36, 41.86], [-5.7, 5.32, 41.86], [-8.43, 1.42, 39.73], [-9.37, 4.0, 39.73], [-8.43, 5.36, 37.6], [-5.7, 5.32, 37.6], [-8.32, 1.44, 35.59], [-9.42, 3.93, 35.53], [-8.3, 5.26, 33.49], [-5.63, 5.35, 33.25], [-8.78, 0.92, 31.48], [-9.54, 3.6, 31.83], [-0.83, 4.42, 51.93], [-1.95, 6.74, 52.68], [-1.1, 0.08, 50.45], [-9.4, 0.03, 50.38], [-1.08, 4.05, 48.26], [-2.01, 6.65, 48.26], [-1.08, 0.1, 46.13], [-9.37, 0.06, 46.13], [-1.08, 4.04, 44.0], [-2.02, 6.63, 44.0], [-1.08, 0.1, 41.86], [-9.37, 0.06, 41.86], [-1.08, 4.04, 39.73], [-2.02, 6.63, 39.73], [-1.08, 0.1, 37.6], [-9.37, 0.06, 37.6], [-1.16, 4.05, 35.41], [-2.05, 6.66, 35.46], [-0.98, 0.26, 33.51], [-9.35, 7.75, 33.75], [-0.99, 4.38, 31.3], [-1.41, 6.98, 31.26]], "largest_force_eV_per_A": 0.053}, "notes_on_the_results": {"warnings": ["Alone, the slab of LaRhO₃ has states deep in its gap, as a face that isn't fully reconstructed does. Its bare levels, the dipole and the work may therefore be far from a real surface's, and so may the line-up where the crystals hardly bond.", "The crystals have begun to react or mix, and the values include that. These atoms have lost at least half of their shortest bonds to their own crystal, and are bonded to the other: 1 Al of AlSb (from Sb to O)."]}, "run_times": ["structure search with the learned potential PET-MAD and D3 (226 atoms): 767 s on 16 vCPUs (AMD EPYC).", "r²SCAN+rVV10 potentials and edges of a bulk crystal in our DFT code, 2 runs (2 to 20 atoms): 6 to 8 s each on 16 vCPUs (AMD EPYC).", "HSE06 band edges of a bulk crystal in our DFT code (20 atoms): 7 s on 60 vCPUs (AMD EPYC).", "HSE06 band edges of a bulk crystal in our DFT code (2 atoms): 15 s on 16 vCPUs (AMD EPYC).", "r²SCAN+rVV10 relaxation of a slab in our DFT code, 5 runs (66 to 226 atoms): 30 to 1,398 s each on 16 vCPUs (AMD EPYC, Intel Xeon).", "r²SCAN+rVV10 single point of a slab in our DFT code, 5 runs (66 to 226 atoms): 42 to 669 s each on 16 vCPUs (AMD EPYC, Intel Xeon)."]}